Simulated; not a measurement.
{"formula": "Sr2Ag6Al3", "space_group": "R-3c", "property": "plasma frequency and Fermi velocity", "method": {"name": "r²SCAN", "program": "The DFT code and BoltzTraP2 26.3.1", "known_error": "In our tests on 28 metals, its plasma frequencies missed the measured ones by 13% in the median and were mostly too high, most of all in the magnets Fe and FeSn, at 1.7 and 2.6 times the measured."}, "notes": ["BoltzTraP2 interpolated the bands from 1024 irreducible k-points. The sums over the Fermi surface are at 300 K, without spin–orbit coupling. The plasma frequency is Drude's, unscreened. All electrons are taken to have one mean free path λ, which isn't calculated. Correlations that make electrons heavier are left out."], "values": {"plasma_frequency_eV": 2.95, "rms_fermi_velocity_1e5_m_per_s": 4.61, "resistivity_times_mean_free_path_1e-16_ohm_m2": 28.4, "lowest_plasma_frequency_eV": 2.8, "highest_plasma_frequency_eV": 3.02, "resistivity_times_mean_free_path_along_best_axis_1e-16_ohm_m2": 27.8, "resistivity_times_mean_free_path_along_worst_axis_1e-16_ohm_m2": 29.7}, "structure": {"cell": {"a": 8.517, "c": 22.253}, "sites": [["Sr", "12c", 0, 0, 0.0911], ["Ag", "36f", 0.0182, 0.3716, 0.3482], ["Al", "18e", 0.188, 0, 0.25]], "relaxed_in": "r²SCAN", "starting_structure": "a guess, made by putting other elements into another crystal's structure, and relaxing or resizing it with learned potentials"}, "ground_state": {"method": "r²SCAN", "program": "dft", "energy_above_hull_meV_per_atom": 0, "magnetic_order": "none"}, "notes_on_the_results": {"notes": ["The plasma frequency is 3.02 eV in the ab plane and 2.80 along c, with a root mean square of 2.95. On their own k-mesh, these sums have 0.33 states per eV and atom at the Fermi level.", "The resistivity times λ is 27.8 × 10⁻¹⁶ Ω m² in the ab plane and 29.7 along c, with a harmonic mean of 28.4."]}, "run_times": {"this_property": ["r²SCAN single point with band energies, 10 runs (22 atoms, 100 k-points): from 20 s (bands at 28 k-points) to 3.0 min (bands at 320 k-points) on 16 vCPUs, summing to 12 min.", "BoltzTraP2, band interpolation and Boltzmann transport, 5 runs (22 atoms): from 2 s (6 bands, 28 irreducible k-points) to 8 s (7 bands, 1,024 irreducible k-points) on 4 vCPUs (AMD EPYC), summing to 17 s.", "Together these used 3.2 vCPU-hours."]}}